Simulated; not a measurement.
{"title": "Diffusion of Cd through MoSi₂, as an interstitial", "series": ["Cd in silicides, between the sites", "Guests in MoSi₂, between the sites"], "method": "Plane-wave PAW DFT in our DFT code, in a neutral periodic cell of the ideal crystal, of fixed size, at 0 K, with no zero-point energy or spin–orbit coupling. The learned potential PET-OMat-S 1.0 proposed starting structures, and gives none of the values. r²SCAN relaxed them with quicker settings: a 2×2×2 k-mesh, a smearing of 0.2 eV, coarser grids, larger cores for a host's late metals, and plane waves that fade out around 390 eV. r²SCAN's energies are single points at those structures, on a 5×5×5 mesh (interpolated from a coarser one) with that cutoff at 450 eV and a search for lower electronic and magnetic states, and are extrapolated from a smearing of 0.1 eV to none. PBEsol, RPBE and optB86b-vdW gave single points on the coarse mesh, with spin only where r²SCAN has moments and with those structures stretched to each one's own lattice, and take r²SCAN's correction for the mesh.", "search": "The potential found 10 forms and tried 76 paths between them. r²SCAN then made 10 relaxations, screened the saddles that could matter by single points, and made 6 climbing-image elastic bands, from bent starts. No saddle's vibrations were calculated. The search lets the guest push out a host atom that stays near, but adds no other defect to the ideal crystal. This is diffusion through the perfect lattice, while in a real film grain boundaries are often much faster.", "definitions": "The migration barrier is the highest saddle of the lowest path found on which the guest can travel without end, over the defect's lowest form. The highest saddle over the guest's own element is the solution energy plus the barrier. The guest comes from hexagonal close-packed Cd. A relaxation volume is by how much the defect would swell the crystal at a fixed shape (which the bulk modulus also assumes), and directions are on the conventional cell's three axes.", "known_errors": "Interstitials' barriers in compounds haven't been checked against measurements. In tests, a final mesh 1.6 times as dense moved 9 barriers by 0.01 eV on average (0.4% of their size, and 0.03 eV at most), and 21 vacancies' formation energies by 0.03 eV on average (1.4% of their size, and 0.13 eV at most). Cells of twice the size moved 14 barriers by 0.09 eV on average (3.0% of their size, and 0.39 eV at most), and 12 vacancies' formation energies by 0.07 eV on average (2.3% of their size, and 0.29 eV at most). VASP in our DFT code's place moved 7 barriers by 0.01 eV on average (0.3% of their size, and 0.02 eV at most), and 4 vacancies' formation energies by 0.01 eV on average (0.3% of their size, and 0.02 eV at most). The search can miss a lower path or form. Of 53 routes that a test searched again, twice as hard and with other potentials, 4 ended with a saddle or a resting form over 0.1 eV lower, and 2 with one that much higher, by up to 23% of the barrier. ", "doubts": ["Some of these results are doubtful; see the notes after them."], "host": {"name": "MoSi₂", "structure": "tetragonal MoSi₂ type", "space_group": "I4/mmm (139)", "r²SCAN lattice constants, Å": [3.202, 3.202, 7.819], "r²SCAN bulk modulus, GPa": 219, "supercell": "192 sites, at least 15.01 Å from their images", "formation energy, eV per atom": {"r²SCAN": -0.47, "PBEsol": -0.6, "RPBE": -0.46, "optB86b-vdW": -0.46}, "r²SCAN mean Bader charges, e": {"Mo": 0.15, "Si": -0.08}, "r²SCAN chemical potentials, in eV from the pure elements'": {"Mo-rich": {"Mo": 0.0, "Si": -0.71}, "Si-rich": {"Mo": -1.41, "Si": 0.0}}}, "values": {"migration barrier, eV": {"r²SCAN": 1.18, "PBEsol": 1.06, "RPBE": 1.11, "optB86b-vdW": 1.06}, "solution energy, eV": {"r²SCAN": 7.32, "PBEsol": 7.22, "RPBE": 7.14, "optB86b-vdW": 6.94}, "highest saddle over the guest's own element, eV": {"r²SCAN": 8.5, "PBEsol": 8.28, "RPBE": 8.25, "optB86b-vdW": 8.0}, "directions": "That barrier is for travel within the (0 0 1) plane or any equivalent.", "migration barrier in all three dimensions (an upper bound), eV": {"r²SCAN": 3.39, "PBEsol": 3.45, "RPBE": 3.22, "optB86b-vdW": 3.21}, "agreement": "r²SCAN, PBEsol, RPBE and optB86b-vdW put the migration barrier from 1.06 to 1.18 eV, a spread of 10% of r²SCAN's value."}, "rates": {"about": "Each is log₁₀ of a rate in s⁻¹, as ν exp(−E/kT) with that functional's energy. ν is 3.6 THz, the frequency in a sine-shaped well of the limiting hop's r²SCAN height, length and mass. That leaves out the entropy and the number of equivalent hops, which can add two or more decades, and an error of 0.1 eV is 0.75 decades at 400 °C.", "one interstitial's passages over the highest saddle": {"100 °C": {"r²SCAN": -3.4, "PBEsol": -1.7, "RPBE": -2.5, "optB86b-vdW": -1.7}, "400 °C": {"r²SCAN": 3.7, "PBEsol": 4.6, "RPBE": 4.2, "optB86b-vdW": 4.6}, "800 °C": {"r²SCAN": 7.0, "PBEsol": 7.6, "RPBE": 7.3, "optB86b-vdW": 7.6}}}, "the lowest form, in r²SCAN": {"form": "The guest is on a site of Si, 0.06 Å from its centre. An atom of Si (3.7 Å from the guest) lies off the sites, 2.18 Å from an atom of Si.", "guest's nearest atoms' distances, Å": {"Si": [2.52, 2.6, 2.64, 2.65, 2.71, 3.15, 3.16, 3.21], "Mo": [2.69, 2.73, 2.73, 2.74, 2.76]}, "guest's moment, μB": 0.0, "relaxation volume, Å³": 27.1, "atoms around the guest (x y z from it, Å)": "Si 1.69 1.18 1.45; Si 0.04 0.01 -2.60; Si -1.58 -1.63 1.34; Si -1.63 1.57 1.38; Mo -1.62 -1.65 -1.37; Si 1.67 -1.66 1.34; Mo -1.66 1.65 -1.40; Mo 0.03 -0.02 2.73; Mo 1.72 -1.64 -1.36; Mo 1.73 1.68 -1.34; Si -3.15 0.00 -0.04; Si 0.04 -3.16 -0.03; Si -0.43 3.18 -0.08; Si 3.29 -0.04 -0.06"}, "the highest saddle, in r²SCAN": {"on a hop in which": "the guest moves 1.37 Å and an atom of Si moves 1.34 Å", "guest's nearest atoms' distances, Å": {"Si": [2.29, 2.29, 2.35, 2.36], "Mo": [2.59, 2.59, 2.62, 2.89]}, "guest's Bader charge, e": -0.76, "guest's Bader volume, Å³": 15.7, "guest's moment, μB": 0.0, "relaxation volume, Å³": 29.8, "atoms around the guest (x y z from it, Å)": "Si -0.38 2.07 -0.91; Si -0.38 -2.07 -0.91; Si 2.35 0.00 0.15; Si -2.30 0.00 0.53; Mo -0.38 -1.74 1.88; Mo -0.38 1.74 1.88; Mo 1.38 0.00 -2.23; Mo -1.95 0.00 -2.14; Si 1.23 0.00 2.98"}, "path": {"about": "Energies here are r²SCAN's with the quicker settings, over form A, which is the lowest with the final ones. These hops can be repeated without end, and each round advances the guest by 3.2 Å along [1 0 0] on average.", "forms": {"A": {"energy, eV": 0.0, "form": "The guest is on a site of Si, 0.06 Å from its centre. An atom of Si (3.7 Å from the guest) lies off the sites, 2.18 Å from an atom of Si."}, "B": {"energy, eV": 0.49, "form": "The guest is on a site of Si, 0.41 Å from its centre. An atom of Si (2.3 Å from the guest) lies off the sites, 2.15 Å from an atom of Si."}, "C": {"energy, eV": 1.05, "form": "The guest lies off the sites, 1.73 Å from the nearest."}}, "hops": [{"from": "B", "to": "C", "in which": "the guest moves 1.37 Å and an atom of Si moves 1.34 Å", "top, eV": 1.18}, {"from": "C", "to": "B", "in which": "the guest moves 1.37 Å and an atom of Si moves 1.34 Å", "top, eV": 1.18}, {"from": "B", "to": "A", "in which": "an atom of Si moves 1.39 Å and an atom of Si moves 1.32 Å", "top, eV": 0.68}, {"from": "A", "to": "A", "in which": "an atom of Si moves 1.31 Å and an atom of Si moves 1.31 Å", "top, eV": 0.34}, {"from": "A", "to": "B", "in which": "an atom of Si moves 1.39 Å and an atom of Si moves 1.32 Å", "top, eV": 0.68}]}, "notes_on_the_results": {"doubts": ["With the quicker settings r²SCAN also found a structure 0.22 eV under the lowest interstitial, in which the defect has come apart or disordered the host. It isn't counted."]}, "run_times": ["r²SCAN relaxation of the perfect supercell, in our DFT code (192 atoms): 129 s on 16 vCPUs (AMD EPYC).", "r²SCAN single points at the full cutoff, on the fine mesh with a search for lower electronic states, and on the coarse mesh, in our DFT code (192 atoms): 718 s on 32 vCPUs (AMD EPYC).", "single points in PBEsol, RPBE, optB86b-vdW, in our DFT code (192 atoms): 216 s on 8 vCPUs (AMD EPYC).", "relaxations of a reference crystal or molecule in each functional, in our DFT code, 8 runs (1 to 8 atoms): 5 to 59 s each on 8 vCPUs (AMD EPYC, Intel Xeon 6975P-C, Intel Xeon Platinum 8488C).", "a search for forms and paths with the learned potential PET-OMat-S 1.0, which only proposes structures (193 atoms): 3,656 s on 8 vCPUs (AMD EPYC).", "a stretch of the search for the lowest path, which is many r²SCAN relaxations and elastic bands, in our DFT code (193 atoms): 168 s on one H100.", "r²SCAN single points at the full cutoff, on the fine mesh with a search for lower electronic states, and on the coarse mesh, in our DFT code, 3 runs (193 atoms): 48 to 56 s each on one H100.", "single points in PBEsol, RPBE, optB86b-vdW, in our DFT code (193 atoms): 26 s on one H100."]}